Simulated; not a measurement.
{"material": "I4₁/amd Sn(100) on F-43m AlSb(110)", "family": "metals on semiconductors and insulators", "design": {"substrate": "AlSb", "film": "Sn", "fit": 1}, "method": "One abrupt interface between two stoichiometric slabs in vacuum, at 0 K, with the film strained to the substrate. Indices are on the axes of each space group's standard setting. Each crystal was relaxed beforehand in r²SCAN+rVV10 in VASP. The learned potential PET-MAD ranked its faces and endings, and with D3 chose the arrangement, and but for magnetic metals and some other magnets set the film's thinning and inner displacements and each slab's far face, which DFT holds as they are. r²SCAN+rVV10 in our DFT code (PAW, 480 eV, dipole correction) relaxed up to 6 Å on each side of the interface, and the same atoms of each slab alone, for up to three pairs of endings. The values are those of the pair with the highest work of separation less the cost of its two cuts, which is the potential's less what the bare slabs gain in DFT. Band edges are those of the unstrained bulk crystals in HSE06, plus any spin–orbit shift from r²SCAN in VASP, lined up by the atoms' potentials in each slab's middle, and followed to the interface along any field there.", "check_against_measurements": {"summary": "The barriers were compared with published measurements on 249 pairs, whatever face was measured and with a pair's two barriers related by its measured gap, and were 0.45 eV off for electrons and 0.53 for holes (root mean square), with the largest misses on wide gaps. Their differences between two substrates under one metal beat predicting none, though for electrons only narrowly without the gaps of over 5 eV, but those between two metals on one substrate didn't: they were 0.44 eV off against 0.38, though 70% of those measured at 0.2 eV or more had the right sign. The works were compared with those of 62 pairs, mostly from liquid drops on ceramics or glass and then raised by 28% (the median by which the solid metals' calculated surface energies exceed their liquids' measured surface tensions), and were 0.76 J/m² too high on average, most of all on nitrides, SiC and diamond, and their differences were worse than predicting none (1.04 against 0.54 J/m²). The dipole is unchecked. Where two metals' barriers were calculated to differ by 0.65 eV or more, the measured difference was typically a third of that, so a ranking of metals is the calculation's, and may not hold in real contacts. The 25 electron barriers that were calculated at 0.6 eV or less, with 1.5 eV or more for holes, were 0.5 eV too low on average. About a fifth of the library was added after this comparison: most of its magnets, ordered alloys and semimetals, every crystal of over 24 atoms, and those with Pr, Nd or a noble gas. Eleven electron barriers with those metals, seven of them Cr's, were then 0.77 eV off, or 0.43 without Cr on BN, which was 2.2 eV too low. Three more were stopped unfinished.", "properties": {"electron barrier": {"bar": "missed, with an error in a change of substrate of 0.63 eV, against a bar of 0.40 and 1.31 for predicting no change", "least_change_taken_as_resolved": "0.65 eV"}, "hole barrier": {"bar": "missed, with an error in a change of substrate of 0.80 eV, against a bar of 0.40 and 1.71 for predicting no change", "least_change_taken_as_resolved": "0.8 eV"}}, "failed": {"a barrier's change between two metals on one substrate": "an error of 0.44 eV, against a bar of 0.40 and 0.38 for predicting no change", "work of separation": "an error in a change of 1.04 J/m², against a bar of 0.45 and 0.54 for predicting no change"}}, "known_limit": "Against measurements of liquid metals on crystals with a gap, this method's works of separation did worse than predicting no change. They are those of ideal, clean faces, and can be many times the measured ones, above all on diamond, SiC and nitrides. Our DFT code often warns that a k-mesh, which is shifted off Γ, lacks the crystal's symmetry. For 107 bulk crystals with that warning, the HSE06 gaps were within 0.1 eV of VASP's. Its effect on the slabs is untested.", "warnings": ["Nothing tests how far the two crystals would react in time, or whether this interface could be grown. Other faces, endings or oxygen contents can give very different values."], "substrate": {"formula": "AlSb", "space_group": "F-43m", "lattice_lengths_A": [6.165, 6.165, 6.165], "face": "(110)", "cells_in_the_ending": 1, "outer_planes_before_relaxing": "AlSb, AlSb at 2.2 Å", "on_the_relaxed_bare_face": "each element's outermost atom lies at a depth of 0.0 Å for Sb and 0.8 Å for Al", "hse06_gap_eV": 1.55, "r2scan_rvv10_gap_without_spin_orbit_coupling_eV": 1.45, "spin_orbit_coupling_included": true, "bare_ionisation_energy_eV": 5.07, "bare_electron_affinity_eV": 3.51}, "film": {"formula": "Sn", "space_group": "I4_1/amd", "lattice_lengths_A": [5.836, 5.836, 3.185], "face": "(100)", "cells_in_the_ending": 1, "outer_planes_before_relaxing": "Sn₂, Sn₂ at 2.9 Å", "note": "The lattice lengths are the unstrained crystal's, and the bare levels the strained film's.", "bare_work_function_eV": 3.99}, "fit": "6 cells of Sn(100) on 4 of AlSb(110), with [001] along [001], in 107.5 Å² and 136 atoms; the film is strained by −0.4% and −3.2% in the plane and +1.3% along its normal", "values": {"electron_barrier_eV": 1.14, "hole_barrier_eV": 0.42, "work_of_separation_J_per_m2": 0.74, "shortest_distance_across_A": 2.74, "interface_dipole_eV": -0.66}, "standard_errors": {}, "definitions": {"electron_barrier_eV": "The substrate's conduction edge less the Fermi level.", "hole_barrier_eV": "The Fermi level less the substrate's valence edge.", "work_of_separation_J_per_m2": "The energy to part the interface into two relaxed slabs, with the film still strained.", "shortest_distance_across_A": "The shortest distance between an atom of the substrate and one of the film.", "interface_dipole_eV": "How far joining raises the film's levels against the substrate's, from where a common vacuum level puts them."}, "search": ["the learned potential PET-MAD, with D3's dispersion, relaxed 32 placings, and has a work of separation of 0.79 J/m² for this one", "AlSb ends, before relaxing and in one cell of its face, in AlSb, AlSb at 2.2 Å", "Sn ends, before relaxing and in one cell of its face, in Sn₂, Sn₂ at 2.9 Å"], "other_endings": [], "bonding": "shortest distance across 2.74 Å (Sn–Al, the film's atom first); contacts within 1.17 times their covalent radii and 0.7 Å of both atoms' shortest: Sn–Al 3.7 per nm² at 2.74–2.82 Å, Sn–Sb 3.7 per nm² at 2.89–3.06 Å", "structure": {"cell_A": [[0.0, 6.165, 0.0], [-17.438, 0.0, 0.0], [0.0, 0.0, 48.0]], "symbols": "Al Sb Al Sb Al Sb Al Sb Al Sb Al Sb Al Sb Al Sb Al Sb Al Sb Al Sb Al Sb Al Sb Al Sb Al Sb Al Sb Al Sb Al Sb Al Sb Al Sb Al Sb Al Sb Al Sb Al Sb Al Sb Al Sb Al Sb Al Sb Al Sb Al Sb Al Sb Al Sb Al Sb Al Sb Al Sb Al Sb Al Sb Al Sb Al Sb Al Sb Al Sb Al Sb Al Sb Al Sb Sn Sn Sn Sn Sn Sn Sn Sn Sn Sn Sn Sn Sn Sn Sn Sn Sn Sn Sn Sn Sn Sn Sn Sn Sn Sn Sn Sn Sn Sn Sn Sn Sn Sn Sn Sn Sn Sn Sn Sn Sn Sn Sn Sn Sn Sn Sn Sn", "substrate_atoms": 88, "positions_from_the_learned_potential_A": [[-13.08, 0.49, 8.0], [-10.9, 1.73, 7.19], [-10.9, 3.06, 9.52], [-13.08, 4.61, 9.66], [-13.08, 0.02, 11.82], [-10.9, 1.57, 11.78], [-10.9, 3.08, 13.98], [-13.08, 4.62, 13.98], [-13.08, 0.0, 16.16], [-10.9, 1.54, 16.16], [-10.9, 3.08, 18.34], [-13.08, 4.62, 18.34], [-13.08, 0.0, 20.52], [-10.9, 1.54, 20.52], [-10.9, 3.08, 22.7], [-13.08, 4.62, 22.7], [-13.09, 6.15, 24.87], [-10.91, 1.51, 24.85], [-10.92, 3.14, 26.94], [-13.09, 4.64, 27.08], [-12.99, 0.04, 29.25], [-10.88, 1.69, 29.11], [-8.73, 0.49, 8.0], [-6.54, 1.73, 7.19], [-6.54, 3.06, 9.52], [-8.72, 4.61, 9.66], [-8.72, 0.02, 11.82], [-6.54, 1.57, 11.78], [-6.54, 3.08, 13.98], [-8.72, 4.62, 13.98], [-8.72, 0.0, 16.16], [-6.54, 1.54, 16.16], [-6.54, 3.08, 18.34], [-8.72, 4.62, 18.34], [-8.72, 0.0, 20.52], [-6.54, 1.54, 20.52], [-6.54, 3.08, 22.7], [-8.72, 4.62, 22.7], [-8.7, 0.01, 24.87], [-6.53, 1.56, 24.89], [-6.54, 3.09, 27.07], [-8.72, 4.6, 27.02], [-8.86, 6.15, 29.18], [-6.59, 1.41, 29.14], [-4.37, 0.49, 8.0], [-2.18, 1.73, 7.19], [-2.18, 3.06, 9.52], [-4.36, 4.61, 9.66], [-4.36, 0.02, 11.82], [-2.18, 1.57, 11.78], [-2.18, 3.08, 13.98], [-4.36, 4.62, 13.98], [-4.36, 0.0, 16.16], [-2.18, 1.54, 16.16], [-2.18, 3.08, 18.34], [-4.36, 4.62, 18.34], [-4.36, 0.0, 20.52], [-2.18, 1.54, 20.52], [-2.18, 3.08, 22.7], [-4.36, 4.62, 22.7], [-4.38, 6.14, 24.89], [-2.2, 1.51, 24.85], [-2.17, 3.13, 26.95], [-4.36, 4.63, 27.1], [-4.27, 0.09, 29.24], [-2.11, 1.62, 29.1], [-0.01, 0.49, 8.0], [-15.26, 1.73, 7.19], [-15.26, 3.06, 9.52], [-17.44, 4.61, 9.66], [-0.0, 0.02, 11.82], [-15.26, 1.57, 11.78], [-15.26, 3.08, 13.98], [-17.44, 4.62, 13.98], [0.0, 0.0, 16.16], [-15.26, 1.54, 16.16], [-15.26, 3.08, 18.34], [0.0, 4.62, 18.34], [-17.44, 0.0, 20.52], [-15.26, 1.54, 20.52], [-15.26, 3.08, 22.7], [-17.44, 4.62, 22.7], [-17.42, 0.02, 24.85], [-15.24, 1.55, 24.87], [-15.24, 3.06, 27.06], [-17.41, 4.58, 26.98], [-0.11, 6.06, 29.17], [-15.31, 1.39, 29.15], [-3.89, 3.37, 40.8], [-6.8, 1.12, 40.81], [-6.79, 1.86, 37.89], [-3.88, 2.61, 37.88], [-3.86, 3.48, 35.05], [-6.79, 1.02, 34.97], [-6.84, 2.27, 31.87], [-3.94, 2.36, 32.32], [-15.52, 3.37, 40.8], [-0.99, 1.12, 40.81], [-0.98, 1.86, 37.89], [-15.51, 2.61, 37.88], [-15.51, 3.56, 35.0], [-1.01, 1.14, 34.98], [-1.1, 2.07, 31.88], [-15.55, 2.33, 31.86], [-9.71, 3.37, 40.8], [-12.61, 1.12, 40.81], [-12.6, 1.86, 37.89], [-9.7, 2.61, 37.88], [-9.71, 3.35, 34.99], [-12.57, 0.97, 35.06], [-12.66, 1.99, 32.29], [-9.83, 2.39, 31.86], [-3.89, 0.29, 40.8], [-6.8, 4.2, 40.81], [-6.79, 4.95, 37.89], [-3.88, 5.69, 37.88], [-3.89, 0.3, 34.78], [-6.8, 4.02, 35.04], [-6.77, 5.29, 32.37], [-3.9, 5.33, 31.79], [-15.52, 0.29, 40.8], [-0.99, 4.2, 40.81], [-0.98, 4.95, 37.89], [-15.51, 5.69, 37.88], [-15.53, 0.55, 35.05], [-0.96, 4.25, 34.81], [-0.87, 5.08, 31.68], [-15.49, 5.38, 32.38], [-9.71, 0.29, 40.8], [-12.61, 4.2, 40.81], [-12.6, 4.95, 37.89], [-9.7, 5.69, 37.88], [-9.67, 0.24, 34.77], [-12.59, 4.14, 34.8], [-12.65, 5.04, 31.72], [-9.62, 5.38, 31.75]], "relaxed_positions_A": [[-13.08, 0.49, 8.0], [-10.9, 1.73, 7.19], [-10.9, 3.06, 9.52], [-13.08, 4.61, 9.66], [-13.08, 0.02, 11.82], [-10.9, 1.57, 11.78], [-10.9, 3.08, 13.98], [-13.08, 4.62, 13.98], [-13.08, 0.0, 16.16], [-10.9, 1.54, 16.16], [-10.9, 3.08, 18.34], [-13.08, 4.62, 18.34], [-13.08, 0.0, 20.52], [-10.9, 1.54, 20.52], [-10.9, 3.08, 22.7], [-13.08, 4.62, 22.7], [-13.1, 6.16, 24.86], [-10.9, 1.51, 24.84], [-10.92, 3.13, 26.93], [-13.09, 4.63, 27.05], [-12.99, 0.0, 29.23], [-10.91, 1.72, 29.14], [-8.73, 0.49, 8.0], [-6.54, 1.73, 7.19], [-6.54, 3.06, 9.52], [-8.72, 4.61, 9.66], [-8.72, 0.02, 11.82], [-6.54, 1.57, 11.78], [-6.54, 3.08, 13.98], [-8.72, 4.62, 13.98], [-8.72, 0.0, 16.16], [-6.54, 1.54, 16.16], [-6.54, 3.08, 18.34], [-8.72, 4.62, 18.34], [-8.72, 0.0, 20.52], [-6.54, 1.54, 20.52], [-6.54, 3.08, 22.7], [-8.72, 4.62, 22.7], [-8.7, 0.01, 24.88], [-6.53, 1.56, 24.89], [-6.54, 3.1, 27.08], [-8.73, 4.61, 27.05], [-8.87, 6.2, 29.18], [-6.59, 1.43, 29.16], [-4.37, 0.49, 8.0], [-2.18, 1.73, 7.19], [-2.18, 3.06, 9.52], [-4.36, 4.61, 9.66], [-4.36, 0.02, 11.82], [-2.18, 1.57, 11.78], [-2.18, 3.08, 13.98], [-4.36, 4.62, 13.98], [-4.36, 0.0, 16.16], [-2.18, 1.54, 16.16], [-2.18, 3.08, 18.34], [-4.36, 4.62, 18.34], [-4.36, 0.0, 20.52], [-2.18, 1.54, 20.52], [-2.18, 3.08, 22.7], [-4.36, 4.62, 22.7], [-4.38, 6.14, 24.9], [-2.2, 1.51, 24.85], [-2.16, 3.12, 26.95], [-4.35, 4.63, 27.12], [-4.27, 0.1, 29.24], [-2.09, 1.61, 29.11], [-0.01, 0.49, 8.0], [-15.26, 1.73, 7.19], [-15.26, 3.06, 9.52], [-17.44, 4.61, 9.66], [-0.0, 0.02, 11.82], [-15.26, 1.57, 11.78], [-15.26, 3.08, 13.98], [-17.44, 4.62, 13.98], [0.0, 0.0, 16.16], [-15.26, 1.54, 16.16], [-15.26, 3.08, 18.34], [0.0, 4.62, 18.34], [-17.44, 0.0, 20.52], [-15.26, 1.54, 20.52], [-15.26, 3.08, 22.7], [-17.44, 4.62, 22.7], [-17.42, 0.01, 24.86], [-15.25, 1.54, 24.86], [-15.23, 3.03, 27.06], [-17.4, 4.56, 26.97], [-0.11, 6.03, 29.14], [-15.3, 1.37, 29.17], [-3.9, 3.41, 40.9], [-6.8, 1.16, 40.91], [-6.79, 1.91, 37.99], [-3.88, 2.65, 37.99], [-3.84, 3.46, 35.14], [-6.79, 0.97, 35.06], [-6.85, 2.17, 31.94], [-3.96, 2.52, 32.38], [-15.52, 3.41, 40.9], [-0.99, 1.16, 40.91], [-0.98, 1.91, 37.99], [-15.51, 2.65, 37.99], [-15.51, 3.66, 35.1], [-1.02, 1.23, 35.03], [-1.14, 2.03, 31.92], [-15.57, 2.29, 31.9], [-9.71, 3.41, 40.9], [-12.62, 1.16, 40.91], [-12.61, 1.91, 37.99], [-9.7, 2.65, 37.99], [-9.72, 3.32, 35.05], [-12.58, 1.02, 35.14], [-12.65, 1.92, 32.35], [-9.84, 2.48, 31.91], [-3.9, 0.33, 40.9], [-6.8, 4.24, 40.91], [-6.79, 4.99, 37.99], [-3.88, 5.73, 37.99], [-3.89, 0.32, 34.82], [-6.81, 4.0, 35.13], [-6.77, 5.2, 32.45], [-3.88, 5.47, 31.84], [-15.52, 0.33, 40.9], [-0.99, 4.24, 40.91], [-0.98, 4.99, 37.99], [-15.51, 5.73, 37.99], [-15.53, 0.64, 35.12], [-0.96, 4.33, 34.81], [-0.86, 5.02, 31.67], [-15.5, 5.35, 32.49], [-9.71, 0.33, 40.9], [-12.62, 4.24, 40.91], [-12.61, 4.99, 37.99], [-9.7, 5.73, 37.99], [-9.66, 0.23, 34.79], [-12.59, 4.17, 34.78], [-12.64, 4.99, 31.72], [-9.6, 5.47, 31.79]], "largest_force_eV_per_A": 0.019}, "run_times": ["structure search with the learned potential PET-MAD and D3 (136 atoms): 215 s on 16 vCPUs (AMD EPYC).", "r²SCAN+rVV10 potentials and edges of a bulk crystal in our DFT code (2 atoms): 8 s on 16 vCPUs (AMD EPYC).", "HSE06 band edges of a bulk crystal in our DFT code (2 atoms): 15 s on 16 vCPUs (AMD EPYC).", "r²SCAN+rVV10 relaxation of a slab in our DFT code, 3 runs (48 to 136 atoms): 63 to 847 s each on 16 vCPUs (AMD EPYC, Intel Xeon).", "r²SCAN+rVV10 single point of a slab in our DFT code, 3 runs (48 to 136 atoms): 48 to 294 s each on 16 vCPUs (AMD EPYC)."]}